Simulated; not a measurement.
{"formula": "SrBi3CuS6", "space_group": "Pmc2_1", "property": "orbital make-up of the electronic states", "method": {"name": "r²SCAN, with Löwdin's projections of the states", "program": "our DFT code", "known_error": "In our tests on 61 crystals, our DFT code and VASP agreed within 0.05 eV on a centre and 1 point on a share nine times in ten, but another choice of orbitals often changes a share by 10 to 60% of itself, and typically moves a centre by 0.1 eV, or by 0.3 for an early metal's d and 0.7 for a metal's p."}, "notes": ["Our DFT code projects the states on free atoms' orbitals, made orthogonal by Löwdin's method, and our own script averages over energy, so counts and shares are approximate.", "A shell's centre is the mean energy of the middle 80% of its filled states, over all its element's atoms, and its marks are the means around their 10% and 90% points. Its count includes its share of the bonds, so a formally empty shell has one too.", "Energies are from the valence-band top, and states are counted down to −12 eV, or −17 for Bi 6s, Bi 6p and S 3p. A shell may have gaps between its marks, so its centre is a mean and needn't be a level. Weight in a distant band can pull a mark far out, and the centre too.", "The shares of the highest filled and the lowest empty state are means over any states that are degenerate with them. Those within 0.3 eV can differ, since a flatter band nearby can outweigh that state.", "The rest of the states lies in shells that aren't named, such as most elements' outer s, or in no orbital, as between the atoms. Most metals' empty p shells aren't projected on, so their neighbours' counts and shares take in part of that weight.", "The empty d shell of Sr is projected on for the shares, and not for the counts.", "The d shell of Sr is wide enough to take in part of the neighbours' states, so its weight in the filled states can be too high.", "These states are calculated without spin–orbit coupling, which would split Bi 6p, and could mix or swap the make-up of the band edges.", "The remaining notes are on the crystal's structure and ground state.", "The ground state's two gaps alone don't show whether spin–orbit coupling has inverted the bands.", "r²SCAN puts Cu's and Ag's filled d levels too high, so such a compound's gap is typically 0.6 to 1.1 eV too narrow, and can close.", "With spin–orbit coupling a gap in r²SCAN is usually too narrow, unless the bands are inverted, so it needn't be nearer the real one than the gap without."], "structure": {"cell": {"a": 4.016, "b": 11.135, "c": 11.792}, "sites": [["Sr", "2a", 0, 0.2476, 0], ["Bi", "2a", 0, 0.0758, 0.2981], ["Bi", "2b", 0.5, 0.2147, 0.6665], ["Bi", "2b", 0.5, 0.4356, 0.3346], ["Cu", "2a", 0, 0.4626, 0.5873], ["S", "2a", 0, 0.0534, 0.6059], ["S", "2a", 0, 0.3112, 0.4352], ["S", "2a", 0, 0.3741, 0.7634], ["S", "2b", 0.5, 0.1068, 0.8624], ["S", "2b", 0.5, 0.2014, 0.1964], ["S", "2b", 0.5, 0.4474, 0.031]], "relaxed_in": "r²SCAN", "starting_structure": "a guess, made by putting other elements into another crystal's structure, and relaxing or resizing it with learned potentials"}, "values": {"filled_shells": {"Bi 6s": {"electrons_per_atom": 1.9, "centre_eV": -10.73, "lower_mark_eV": -14.2, "upper_mark_eV": -4.4}, "Bi 6p": {"electrons_per_atom": 2.2, "centre_eV": null, "lower_mark_eV": null, "upper_mark_eV": -2.2}, "Cu 3d": {"electrons_per_atom": 9.8, "centre_eV": -1.52, "lower_mark_eV": -3.3, "upper_mark_eV": -0.4}, "S 3p": {"electrons_per_atom": 4.8, "centre_eV": -3.02, "lower_mark_eV": -5.3, "upper_mark_eV": -1.1}}, "shares_within_0.3_eV_of_the_valence_band_top_percent": {"Cu 3d": 50, "S 3p": 42, "Sr 4d": 3, "Bi 6p": 1, "Bi 6s": 1, "the rest": 3}, "shares_within_0.3_eV_of_the_conduction_band_bottom_percent": {"Bi 6p": 64, "S 3p": 15, "Sr 4d": 2, "Cu 3d": 1, "Bi 6s": 1, "the rest": 16}, "shares_of_the_highest_filled_state_percent": {"Cu 3d": 48, "S 3p": 45, "Sr 4d": 3, "Bi 6p": 1, "the rest": 3}, "shares_of_the_lowest_empty_state_percent": {"Bi 6p": 63, "S 3p": 12, "Sr 4d": 3, "Bi 6s": 1, "Cu 3d": 1, "the rest": 20}}, "ground_state": {"method": "r²SCAN", "program": "our DFT code", "energy_above_hull_meV_per_atom": 2, "magnetic_order": "none"}, "notes_on_the_results": {"notes": ["Part of Bi 6p lies far down, among the s bands, which pull its lower mark down to −12.5 eV, and can pull its centre too, which comes out at −4.86 eV, so neither is given as a value."]}, "run_times": {"this_property": ["Our DFT code, r²SCAN single point with density of states, 2 runs (22 atoms, 63 k-points, 350-point k-mesh for the density of states): 76 to 91 s each on 16 vCPUs (AMD EPYC).", "Of these, the runs added for the analysis of the shells (methods run: r²SCAN) used 20 vCPU-minutes.", "Of these, the runs added for the analysis of the band edges (methods run: r²SCAN) used 24 vCPU-minutes.", "A calculation may also rest on runs that weren't added for it."]}}